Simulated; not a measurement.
{"formula": "Gd3Ni2Rh2Si4", "space_group": "Immm", "property": "Bader charges", "method": {"name": "r²SCAN, with Bader's analysis of the density", "program": "our DFT code", "known_error": "In our tests on over 100 crystals, our DFT code's and VASP's mean charges of an element differed by 0.01 e in the median, and by about 0.3 e at most, in perchlorates, where our DFT code's match a calculation with all the electrons."}, "notes": ["Sites are numbered by element in the order of the structure's list, and are given only where an element's atoms differ by 0.05 e or more.", "A Bader charge is not an oxidation state: in a salt it's usually smaller, and in an alloy it also counts how the atoms share the space.", "Our own script averages the atoms' charges, and gives any maximum of the density on a bond between two like atoms of a non-metal or metalloid to those atoms.", "Electrons between the atoms, as in an electride, count as an atom's unless the density has a maximum there.", "The remaining notes are on the crystal's structure and ground state.", "r²SCAN can choose the wrong magnetic order in a metal."], "values": {"mean_charges_e": {"Gd": 1.61, "Ni": -0.92, "Rh": -1.03, "Si": -0.23}, "charges_of_unlike_sites_e": {"Si1": -0.78, "Si2": 0.31}, "mean_basin_volumes_Å3": {"Gd": 17.0, "Ni": 17.9, "Rh": 18.7, "Si": 17.0}}, "structure": {"cell": {"a": 4.05, "b": 4.044, "c": 23.465}, "sites": [["Gd", "2a", 0, 0, 0], ["Gd", "4j", 0.5, 0, 0.144], ["Ni", "4j", 0.5, 0, 0.4027], ["Rh", "4i", 0, 0, 0.2493], ["Si", "4i", 0, 0, 0.4489], ["Si", "4j", 0.5, 0, 0.3052]], "relaxed_in": "r²SCAN", "starting_structure": "a guess, made by putting other elements into another crystal's structure, and relaxing or resizing it with learned potentials"}, "ground_state": {"method": "r²SCAN", "program": "our DFT code", "energy_above_hull_meV_per_atom": 0, "magnetic_order": "antiferromagnetic"}, "run_times": {"this_property": ["Our DFT code, r²SCAN single point with Bader charges (22 atoms, 288 k-points, spin-polarised): 2.9 min on 16 vCPUs (Intel Xeon)."]}}